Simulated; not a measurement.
{"formula": "Ba5TaN5", "space_group": "Pbcm", "property": "orbital make-up of the electronic states", "method": {"name": "r²SCAN, with Löwdin's projections of the states", "program": "our DFT code", "known_error": "In our tests on 61 crystals, our DFT code and VASP agreed within 0.05 eV on a centre and 1 point on a share nine times in ten, but another choice of orbitals often changes a share by 10 to 60% of itself, and typically moves a centre by 0.1 eV, or by 0.3 for an early metal's d and 0.7 for a metal's p."}, "notes": ["Our DFT code projects the states on free atoms' orbitals, made orthogonal by Löwdin's method, and our own script averages over energy, so counts and shares are approximate.", "A shell's centre is the mean energy of the middle 80% of its filled states, over all its element's atoms, and its marks are the means around their 10% and 90% points. Its count includes its share of the bonds, so a formally empty shell has one too.", "What a shell has below the lowest energy that is counted, as in the 2s bands of N, O and F, is left out, so its count can be short.", "Energies are from the valence-band top, and states are counted down to −12 eV, or −17 for Ba 5p. A shell may have gaps between its marks, so its centre is a mean and needn't be a level. Weight in a distant band can pull a mark far out, and the centre too.", "The shares of the highest filled and the lowest empty state are means over any states that are degenerate with them. Those within 0.3 eV can differ, since a flatter band nearby can outweigh that state.", "The empty d shell of Ba is projected on for the shares, and not for the counts.", "The d shell of Ba is wide enough to take in part of the neighbours' states, so its weight in the filled states can be too high.", "These states are calculated without spin–orbit coupling, which would split Ba 5p and Ta 5d.", "The remaining notes are on the crystal's structure and ground state.", "The gap in r²SCAN is typically 20 to 30% too narrow, by our tests."], "caution": "Some of these results are doubtful; see the notes after them.", "values": {"filled_shells": {"Ba 5p": {"electrons_per_atom": 5.9, "centre_eV": -12.59, "lower_mark_eV": -14.0, "upper_mark_eV": -11.4}, "Ta 5d": {"electrons_per_atom": 3.2, "centre_eV": -2.56, "lower_mark_eV": -6.8, "upper_mark_eV": -2.2}, "N 2p": {"electrons_per_atom": 4.5, "centre_eV": -1.49, "lower_mark_eV": -2.7, "upper_mark_eV": -0.4}}, "shares_within_0.3_eV_of_the_valence_band_top_percent": {"N 2p": 76, "Ba 5d": 16, "Ta 5d": 1, "the rest": 8}, "shares_within_0.3_eV_of_the_conduction_band_bottom_percent": {"Ba 5d": 44, "N 2p": 11, "Ta 5d": 1, "the rest": 45}, "shares_of_the_highest_filled_state_percent": {"N 2p": 75, "Ba 5d": 15, "Ta 5d": 1, "the rest": 9}, "shares_of_the_lowest_empty_state_percent": {"Ba 5d": 34, "N 2p": 7, "Ta 5d": 1, "the rest": 58}}, "structure": {"cell": {"a": 6.751, "b": 18.859, "c": 7.675}, "sites": [["Ba", "4c", 0.0369, 0.25, 0], ["Ba", "4d", 0.1923, 0.0787, 0.25], ["Ba", "4d", 0.5073, 0.7338, 0.25], ["Ba", "8e", 0.2777, 0.5731, 0.0078], ["Ta", "4d", 0.2844, 0.4089, 0.25], ["N", "4d", 0.0217, 0.4549, 0.25], ["N", "4d", 0.1578, 0.6826, 0.25], ["N", "4d", 0.4803, 0.4849, 0.25], ["N", "8e", 0.3454, 0.149, 0.5423]], "relaxed_in": "r²SCAN", "starting_structure": "a guess, made by putting other elements into a known structure and scaling its cell"}, "ground_state": {"method": "r²SCAN", "program": "our DFT code", "energy_above_hull_meV_per_atom": 0, "magnetic_order": "none"}, "notes_on_the_results": {"notes": ["The highest energy at which Ba 5p holds most of the states is −11.25 eV, and the next band begins 0.60 eV above that.", "The rest of the states lies in shells that aren't named, such as most elements' outer s, or in no orbital, as between the atoms. At the conduction-band bottom it is so large that the named shells are a poor description. Most metals' empty p shells aren't projected on, so their neighbours' counts and shares take in part of that weight."]}, "run_times": {"this_property": ["Our DFT code, r²SCAN single point with density of states, 2 runs (44 atoms, 48 k-points, 192-point k-mesh for the density of states): 2.6 to 2.7 min each on 16 vCPUs (AMD EPYC).", "Of these, the runs added for the analysis of the shells (methods run: r²SCAN) used 43 vCPU-minutes.", "Of these, the runs added for the analysis of the band edges (methods run: r²SCAN) used 42 vCPU-minutes.", "A calculation may also rest on runs that weren't added for it."]}}